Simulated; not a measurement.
{"formula": "RaGdCuSe3", "space_group": "Cmcm", "property": "magnetic ground state among collinear orders", "method": {"name": "r²SCAN+rVV10", "program": "dft", "known_error": "On compounds whose moments are Gd's in our tests, it told rightly whether a magnet has a net moment or is an antiferromagnet in 74 of 88, and gave a net moment to 14 of the 68 antiferromagnets."}, "notes": ["The moments are spins alone, and a site's is that within a sphere whose radius is about 0.4 of its atom's shortest bond.", "The values with spin–orbit coupling rest on a further run, with no atom moved and the spins started along c. All the others leave it out.", "Nearly all the compounds of Ra from which the hull is built are copies of like elements' compounds, so a missing competing phase is likelier than usual.", "The gap in r²SCAN+rVV10 is typically 20 to 30% too narrow, by our tests."], "caution": "Some of these results are doubtful; see the notes after them.", "structure": {"cell": {"a": 4.204, "b": 14.233, "c": 10.713}, "sites": [["Ra", "4c", 0, 0.2558, 0.25], ["Gd", "4a", 0, 0, 0], ["Cu", "4c", 0, 0.5346, 0.25], ["Se", "4c", 0, 0.9367, 0.25], ["Se", "8f", 0, 0.3671, 0.5615]], "relaxed_in": "r²SCAN+rVV10", "starting_structure": "a guess, made by putting other elements into another crystal's structure, with its cell estimated from like compounds, by learned potentials and a fit to DFT's volumes"}, "values": {"magnetic_order": "antiferromagnetic", "kind_of_order_is_decided_in_this_method": true, "net_moment_μB_per_formula_unit": 0.0, "site_moments_μB": {"Gd": [6.97, -6.97]}, "with_spin_orbit": {"sizes_of_spin_moments_μB": {"Gd": 6.94}}, "without_it_on_the_same_k_points": {"sizes_of_spin_moments_μB": {"Gd": 6.97}}, "list_of_orders": [{"order": "the ground state's order (spins opposed in all of the Gd–Gd pairs at 4.20 Å, all at 5.36 Å and half at 7.42 Å)", "energy_meV_per_magnetic_atom": -1.3}, {"order": "spins opposed in all of the Gd–Gd pairs at 4.20 Å, half at 5.36 Å and half at 7.42 Å", "energy_meV_per_magnetic_atom": -1.1}, {"order": "spins opposed in none of the Gd–Gd pairs at 4.20 Å, all at 5.36 Å and none at 7.42 Å", "energy_meV_per_magnetic_atom": -0.9}, {"order": "spins opposed in none of the Gd–Gd pairs at 4.20 Å, all at 5.36 Å and all at 7.42 Å", "energy_meV_per_magnetic_atom": -0.9}, {"order": "parallel spins", "energy_meV_per_magnetic_atom": 0}]}, "ground_state": {"method": "r²SCAN+rVV10", "program": "dft", "energy_above_hull_meV_per_atom": 0}, "notes_on_the_results": {"notes": ["By their coarse meshes of k-points, the list's energies can be several meV off.", "Spins are opposed in all of the Gd–Gd pairs at 4.20 Å and in all at 5.36 Å. The spins form alternating (112) layers, 3.2 Å apart. The pairs that Se bridges at over 140° are Gd–Se–Gd at 5.36 Å (143°), all opposed.", "This is the lowest state found from nine collinear starts. The list's distances and energies, per Gd, are from rougher runs with fewer k-points, on the structure relaxed from parallel spins. With the full k-points, and relaxed only where that promised a gain, this state lies 1.2 meV per Gd below parallel spins. Relaxing this order promised next to no gain, so its structure is the one to which the parallel start relaxed. The list leaves out further states, from −0.8 up."]}}